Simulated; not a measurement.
{"film": "amorphous In–Ga–Zn oxide (In:Ga:Zn = 1:3:2)", "defect": "an oxygen vacancy", "series": "Oxygen vacancies in amorphous In–Ga–Zn oxide (In:Ga:Zn = 1:3:2), from site to site", "method": "Plane-wave PAW DFT in our DFT code, at the one k-point (¼, ¼, ¼) and at the film's own fixed lattice. r²SCAN found the structures, with the middle of a smooth cutoff at 330 eV in the searches and then at 540 eV. HSE06, DD-PBE0 and HISS are single points at those structures, at 510 eV. DD-PBE0 has 1/ε∞ = 0.294 of exact exchange, by the film's calculated ε∞, and HISS is a double range-separated hybrid. An even number of electrons was relaxed without spin, and then tested for a lower magnetic state in r²SCAN, but in the hybrids only at saddles with a narrow gap. \"HSE06, relaxed\" is no single point, but has each structure converged again in HSE06. At each charge DFT relaxed starting structures about the site, and for a full shell that stayed there a learned potential proposed more. The lowest form at the site was taken, which needn't be the lowest in the cell. Where hops were searched, it then settled, step by step, into any lower minimum that it reaches with its electrons kept, either over less than 0.2 eV or, if that minimum is no hop away, by a way no higher than its lowest hop. Values are for the settled form unless they say otherwise. A vacancy lies at that O site of the perfect film which is left over when all O are matched to those by the least movement, so it can move while trapped electrons stay on some of the same metals. An ionised one often settles at another site, and its main level then includes that move. Annealing, which wasn't done, would let an ionised one find lower sites and the glass close up further about it, and so raise its levels. A hop moves an O or H by over 1.5 Å to another site, or changes what an H is bonded to. It keeps any trapped electrons at every minimum and saddle on its way, and in r²SCAN has a barrier back of at least 0.15 eV. Its barrier is r²SCAN's highest saddle over the start, with no zero-point energy or correction for images. Where it has several, those within 0.1 eV of that one were tested too, and some lower ones, as where its prefactor is large. Its rate adds the waiting time over any of them that lengthens the wait by a quarter or more in some method. An untested one may still be the slowest. A rate is along that one way, and counts no time in any minimum but the start. A hop's end may fall further. A single hop may be undone, so these aren't the activation energies of diffusion. Climbing-image nudged elastic bands (NEBs) ran towards the likeliest neighbouring minima. A saddle was sought at each hump, and any that converged was relaxed down both sides, until saddles, or NEBs with no hump, joined the two ends, or a few rounds had run. The lowest hops found are given, with each sort of end in turn. Rates are from harmonic transition-state theory with quantum modes and no thermal expansion, times Skodje and Truhlar's tunnelling factor for a parabolic barrier. A prefactor is one saddle's rate divided by exp(−barrier/kT), so it includes the zero-point energy, which the barrier leaves out. Every method's rate has r²SCAN's prefactor, in which any other mode within 15 cm⁻¹ of zero counts as 15. The modes are the whole cell's, at the lower cutoff. Structures and charges are r²SCAN's. In, Ga and Zn count as bonded to O within 2.65, 2.35 and 2.5 Å, and to H within 2.45, 2.2 and 2.25. A bond to O is broken or made if it passes that by 0.15 Å on both sides. Coordinates are in Å from the O, the vacant site, the H or the middle of two H.", "film's_making": "The film is modelled by 8 cubic, periodic and stoichiometric cells of 168 atoms, with no surface and no hydrogen of their own. A learned potential cooled each from a melt, at 10 K/ps from 1,900 to 700 K, at no pressure. r²SCAN relaxed the cells to zero pressure, though a cube keeps a shear stress of about 1 GPa, and aged them: it put a vacancy (neutral, and +2) or a proton at each O, or a hydride beside each metal atom, relaxed, undid that and relaxed again, and kept any form that was over 0.04 eV lower with no O–O or metal–metal bond. A wider search can still find lower ones. A sputtered or ALD film isn't made so, and its structure may differ.", "known_errors": "At 34 sites r²SCAN's search was repeated with twice the effort and another seed. Of their 50 lowest barriers, 37 stayed within 0.05 eV. The rest moved by a median of 24%, and three several-fold, mostly as the defect began in another form. At the full cutoff and with opposite finite differences, 12 hops' r²SCAN prefactors moved by 0.08 of a decade (root mean square; 20%), but the harmonic approximation itself wasn't tested. Converged again in cells eight times as large, in r²SCAN at the lower cutoff, 61 barriers moved by 0.10 eV (root mean square; 12% of their mean), and most where the defect rearranges the film widely. Nine more had saddles whose filled level lay over r²SCAN's conduction edge or within 0.3 eV of it, and at least four of those ionised. Even with their electrons kept at the defect, the nine fell by 25% on average (17% in HSE06 at those structures), and two by over 75%. At the same structures, 31 r²SCAN barriers differed in VASP by 0.05 eV (root mean square; 6%). Against the RPA at the same structures, 36 barriers of defects with H were on average 12% lower in r²SCAN, and 7 to 8% in HSE06 and DD-PBE0, while HISS's scattered by 12%. For 24 of bare vacancies, the root mean square difference was 5% in HSE06 and DD-PBE0, 10% in r²SCAN and 14% in HISS. ", "lab_check": "We found no measured barrier or rate that is known to be this defect's, so these values are unchecked. Models of films' anneals and transistors' drift that were built on like calculations have missed their tests against measurements.", "cell": {"atoms": "In12 Ga36 Zn24 O96", "side_Å": 12.82, "film's_density_g/cm³": 5.48}, "site": "cell 1, site 87 (In2GaZn), an O that was chosen at random, apart from its cell's others", "charges": [{"charge": "+2", "start": {"vacant_O_site_in_the_perfect_film": {"its_metals_(and_how_many_O_each_has)": "Ga at 2.02 Å (6 O), In at 2.06 Å (5 O), In at 2.08 Å (5 O), Zn at 2.31 Å (5 O)", "Bader_charge_e": -1.26, "electron's_potential_energy_over_the_mean_at_O_eV": 0.2}}, "search": "14 relaxations at neighbouring places, 14 NEBs and 14 saddles", "hops": [{"hop": "the vacancy moves", "saddles_on_the_way": 3, "at_the_highest": "a rearrangement on the way", "film's_change": {"furthest_move": "O by 1.93 Å", "move_over_0.5_Å": "2 O, 1 In, 1 Ga and 1 Zn", "bonds_broken": "3 In–O and 2 Ga–O", "bonds_made": "2 In–O, 1 Ga–O and 2 Zn–O"}, "saddle": {"its_unstable_mode_moves_most": "In", "moving_O's_metals": "Ga at 1.90 Å (4 O), Ga at 2.15 Å (5 O), In at 2.21 Å (4 O)", "atoms_within_3.5_Å_of_the_moving_O_xyz": "O 0.00 0.00 0.00; Ga 1.33 0.24 1.34; Ga 1.17 0.70 -1.66; In -1.23 -1.73 0.63; O 0.24 2.37 -1.35; In -1.65 1.68 -1.43; O 1.61 -1.10 -2.02; O 1.37 2.04 1.74; O 0.32 -3.00 0.25; O 1.12 -0.49 3.00; O 2.75 1.44 -0.94; Ga 1.13 -2.77 -1.36; O -1.01 0.46 -3.14; O 3.09 -0.52 1.25; O -2.88 0.06 1.81; O -1.77 2.83 0.81", "imaginary_wavenumber_cm⁻¹": 48}, "end": {"metals_about_the_emptied_site": "Ga2Zn"}, "end_over_the_start_eV": {"r²SCAN": -0.2, "HSE06": -0.16, "DD-PBE0": -0.16, "HISS": -0.14, "HSE06, relaxed": -0.17}, "barrier_eV": {"r²SCAN": 0.49, "HSE06": 0.63, "DD-PBE0": 0.7, "HISS": 0.82, "HSE06, relaxed": 0.59}, "barrier's_range_across_methods": {"eV": 0.33, "percent_of_their_mean": 52}, "zero-point_change_eV": -0.07, "other_saddles_that_slow_it": [{"over_r²SCAN's_highest_eV": {"r²SCAN": -0.02, "HSE06": -0.01, "DD-PBE0": -0.01, "HISS": -0.03}, "imaginary_wavenumber_cm⁻¹": 96, "zero-point_change_eV": -0.06, "prefactor_THz": {"100 °C": 220.0, "250 °C": 180.0, "400 °C": 170.0}}], "rates": {"100 °C": {"prefactor_THz": 78.0, "log10_of_the_rate_per_second": {"r²SCAN": 7.2, "HSE06": 5.3, "DD-PBE0": 4.4, "HISS": 2.7, "HSE06, relaxed": 5.8}, "range_in_decades": 4.5}, "250 °C": {"prefactor_THz": 61.0, "log10_of_the_rate_per_second": {"r²SCAN": 9.0, "HSE06": 7.6, "DD-PBE0": 7.0, "HISS": 5.8, "HSE06, relaxed": 8.0}, "range_in_decades": 3.2}, "400 °C": {"prefactor_THz": 55.0, "log10_of_the_rate_per_second": {"r²SCAN": 10.0, "HSE06": 8.9, "DD-PBE0": 8.4, "HISS": 7.5, "HSE06, relaxed": 9.2}, "range_in_decades": 2.5}}, "notes": ["Its rates count the other saddle given too, while the barrier and the prefactor beside them are those of r²SCAN's highest alone. A height over it is from single points at both saddles, as the search left them, with spin tested only at a narrow gap. Relaxed HSE06 takes HSE06's."]}, {"hop": "the vacancy moves", "saddles_on_the_way": 1, "film's_change": {"furthest_move": "O by 2.41 Å", "move_over_0.5_Å": "1 O, 1 In, 1 Zn and 1 Ga", "bonds_broken": "3 In–O and 1 Zn–O", "bonds_made": "1 In–O"}, "saddle": {"its_unstable_mode_moves_most": "In", "moving_O's_metals": "Ga at 1.89 Å (5 O), In at 2.03 Å (4 O), Zn at 2.15 Å (5 O)", "atoms_within_3.5_Å_of_the_moving_O_xyz": "O 0.00 0.00 0.00; Ga -0.79 -1.12 -1.29; In 1.64 -0.75 0.92; Zn -1.75 0.28 1.21; O -2.44 -0.80 -0.38; O 0.95 -1.77 -1.79; O -0.33 0.94 2.55; In 1.08 2.34 -1.61; O -0.89 2.51 -1.58; O -0.99 -0.08 -2.95; O 3.15 0.66 0.49; O 1.34 -1.33 2.91", "imaginary_wavenumber_cm⁻¹": 74}, "end": {"metals_about_the_emptied_site": "InGaZn2"}, "end_over_the_start_eV": {"r²SCAN": -0.01, "HSE06": 0.01, "DD-PBE0": 0.02, "HISS": 0.0, "HSE06, relaxed": 0.01}, "barrier_eV": {"r²SCAN": 0.63, "HSE06": 0.66, "DD-PBE0": 0.67, "HISS": 0.71, "HSE06, relaxed": 0.66}, "barrier's_range_across_methods": {"eV": 0.08, "percent_of_their_mean": 12}, "zero-point_change_eV": 0.0, "rates": {"100 °C": {"prefactor_THz": 1.5, "log10_of_the_rate_per_second": {"r²SCAN": 3.7, "HSE06": 3.3, "DD-PBE0": 3.1, "HISS": 2.6, "HSE06, relaxed": 3.2}, "range_in_decades": 1.1}, "250 °C": {"prefactor_THz": 1.6, "log10_of_the_rate_per_second": {"r²SCAN": 6.1, "HSE06": 5.9, "DD-PBE0": 5.7, "HISS": 5.4, "HSE06, relaxed": 5.8}, "range_in_decades": 0.8}, "400 °C": {"prefactor_THz": 1.6, "log10_of_the_rate_per_second": {"r²SCAN": 7.5, "HSE06": 7.3, "DD-PBE0": 7.2, "HISS": 6.9, "HSE06, relaxed": 7.2}, "range_in_decades": 0.6}}}, {"hop": "the vacancy moves", "saddles_on_the_way": 2, "film's_change": {"furthest_move": "In by 1.80 Å", "move_over_0.5_Å": "1 In, 3 O, 2 Ga and 1 Zn", "bonds_broken": "3 In–O, 2 Ga–O and 3 Zn–O", "bonds_made": "3 In–O, 1 Ga–O and 3 Zn–O"}, "saddle": {"its_unstable_mode_moves_most": "O", "moving_O's_metals": "Ga at 1.88 Å (4 O), Zn at 2.14 Å (4 O), In at 2.35 Å (5 O), In at 2.60 Å (5 O)", "atoms_within_3.5_Å_of_the_moving_O_xyz": "O 0.00 0.00 0.00; Ga -1.78 -0.47 0.38; Zn 0.06 0.47 -2.09; In 0.48 -0.11 2.30; Ga 0.55 -2.28 -1.01; In 0.38 2.56 0.21; O -1.84 0.97 -1.72; O -1.30 -1.25 2.06; O 0.94 2.10 -1.76; O 2.19 -1.58 -1.15; O 1.51 1.73 1.88; Ga 2.91 -0.67 0.29; O 2.16 -1.17 1.87; O -2.57 -1.49 -0.93; O -3.12 0.65 0.98; O -0.02 -3.41 0.23", "imaginary_wavenumber_cm⁻¹": 163}, "end": {"metals_about_the_emptied_site": "Ga2Zn"}, "end_over_the_start_eV": {"r²SCAN": -0.2, "HSE06": -0.21, "DD-PBE0": -0.18, "HISS": -0.2, "HSE06, relaxed": -0.2}, "barrier_eV": {"r²SCAN": 0.68, "HSE06": 0.72, "DD-PBE0": 0.75, "HISS": 0.74, "HSE06, relaxed": 0.72}, "barrier's_range_across_methods": {"eV": 0.07, "percent_of_their_mean": 9}, "zero-point_change_eV": -0.03, "other_saddles_that_slow_it": [{"over_r²SCAN's_highest_eV": {"r²SCAN": -0.19, "HSE06": -0.09, "DD-PBE0": -0.05, "HISS": 0.09}, "imaginary_wavenumber_cm⁻¹": 48, "zero-point_change_eV": -0.07, "prefactor_THz": {"100 °C": 78.0, "250 °C": 61.0, "400 °C": 55.0}}], "rates": {"100 °C": {"prefactor_THz": 47.0, "log10_of_the_rate_per_second": {"r²SCAN": 4.5, "HSE06": 4.0, "DD-PBE0": 3.5, "HISS": 2.7, "HSE06, relaxed": 4.0}, "range_in_decades": 1.8}, "250 °C": {"prefactor_THz": 47.0, "log10_of_the_rate_per_second": {"r²SCAN": 7.1, "HSE06": 6.7, "DD-PBE0": 6.4, "HISS": 5.8, "HSE06, relaxed": 6.7}, "range_in_decades": 1.4}, "400 °C": {"prefactor_THz": 47.0, "log10_of_the_rate_per_second": {"r²SCAN": 8.6, "HSE06": 8.2, "DD-PBE0": 8.0, "HISS": 7.5, "HSE06, relaxed": 8.2}, "range_in_decades": 1.1}}, "notes": ["Its rates count the other saddle given too, while the barrier and the prefactor beside them are those of r²SCAN's highest alone. A height over it is from single points at both saddles, as the search left them, with spin tested only at a narrow gap. Relaxed HSE06 takes HSE06's."]}]}, {"charge": "0", "start": {"vacant_O_site_in_the_perfect_film": {"its_metals_(and_how_many_O_each_has)": "Ga at 2.02 Å (6 O), In at 2.06 Å (5 O), In at 2.08 Å (5 O), Zn at 2.31 Å (5 O)", "Bader_charge_e": -1.26, "electron's_potential_energy_over_the_mean_at_O_eV": 0.2}, "trapped_electrons": {"of_the_highest_filled_level": "In with 3 O has 23% (and gains 0.65 e), In with 4 O has 14% (and gains 0.42 e)", "closest_of_those_metals": "In–In at 2.91 Å, against 3.45 in the perfect film"}}, "search": "15 relaxations at neighbouring places, 16 NEBs and 17 saddles", "ionising": "It can give electrons to the conduction band. In r²SCAN the lowest such way found has its top 0.84 eV over the start. That is only an upper bound, and has no rate, since the band lies well over its true edge at this k-point. That way is lower than any hop that was found at this charge, so in r²SCAN it would probably ionise first.", "hops": [{"hop": "the vacancy moves", "saddles_on_the_way": 2, "at_the_highest": "a rearrangement on the way", "film's_change": {"furthest_move": "O by 2.96 Å", "move_over_0.5_Å": "2 O and 1 Ga", "bonds_broken": "4 Ga–O", "bonds_made": "1 Ga–O"}, "saddle": {"its_unstable_mode_moves_most": "O", "moving_O's_metals": "In at 2.04 Å (4 O), In at 2.06 Å (4 O), Ga at 2.29 Å (4 O)", "atoms_within_3.5_Å_of_the_moving_O_xyz": "O 0.00 0.00 0.00; In -0.65 -1.87 0.51; In -0.79 1.11 -1.54; Ga 2.05 0.30 0.97; Ga 2.22 0.90 -1.61; O 0.91 2.35 -1.45; O -2.38 0.22 1.95; O 1.00 -2.99 0.11; O 2.30 -0.95 -2.15; O 1.87 -0.41 2.68; O -1.08 -2.30 -2.14; O -1.14 3.02 0.91; O -0.73 -2.04 2.57; O 2.12 2.13 1.54", "imaginary_wavenumber_cm⁻¹": 118}, "end": {"trapped_electrons": {"of_the_highest_filled_level": "Ga with 3 O has 21% (and gains 0.72 e), Ga with 3 O has 16% (and gains 0.53 e)", "closest_of_those_metals": "Ga–Ga at 2.36 Å, against 3.02 in the perfect film"}, "metals_about_the_emptied_site": "In2Ga2"}, "end_over_the_start_eV": {"r²SCAN": 0.76, "HSE06": 0.79, "DD-PBE0": 0.76, "HISS": 0.65, "HSE06, relaxed": 0.79}, "barrier_eV": {"r²SCAN": 1.46, "HSE06": 1.64, "DD-PBE0": 1.75, "HISS": 1.89, "HSE06, relaxed": 1.67}, "barrier's_range_across_methods": {"eV": 0.44, "percent_of_their_mean": 26}, "zero-point_change_eV": -0.05, "rates": {"100 °C": {"prefactor_THz": 160.0, "log10_of_the_rate_per_second": {"HSE06": -8.0, "DD-PBE0": -9.4, "HISS": -11.4, "HSE06, relaxed": -8.4}, "range_in_decades": 3.4}, "250 °C": {"prefactor_THz": 140.0, "log10_of_the_rate_per_second": {"HSE06": -1.7, "DD-PBE0": -2.7, "HISS": -4.1, "HSE06, relaxed": -2.0}, "range_in_decades": 2.4}, "400 °C": {"prefactor_THz": 130.0, "log10_of_the_rate_per_second": {"HSE06": 1.8, "DD-PBE0": 1.0, "HISS": 0.0, "HSE06, relaxed": 1.6}, "range_in_decades": 1.9}}, "notes": ["At the saddle, in r²SCAN, the highest filled level lies over the conduction edge or within 0.3 eV of it, so in a larger cell the band may take its electrons."]}]}], "note_on_the_runs": "A run of rough relaxations has up to four, with the time of all and the steps of the longest.", "run_times": ["rough r²SCAN relaxations of a search, in our DFT code, 8 runs (167 atoms): 191 to 474 s each on 8 vCPUs (AMD EPYC).", "rough r²SCAN bands, with their saddles and descents, in our DFT code, 30 runs (167 atoms): 120 to 1,089 s each on 8 vCPUs (AMD EPYC).", "r²SCAN saddle search and single point, in our DFT code, 4 runs (167 atoms): 234 to 307 s each on 8 vCPUs (AMD EPYC).", "single points in HSE06, DD-PBE0, HISS, with the search for lower states, in our DFT code, 8 runs (167 atoms): 39 to 95 s each on one H200.", "HSE06 saddle search and single point, in our DFT code, 4 runs (167 atoms): 29 to 50 s each on one H200.", "r²SCAN relaxation and single point, in our DFT code, 5 runs (167 atoms): 197 to 230 s each on 8 vCPUs (AMD EPYC).", "HSE06 relaxation and single point, in our DFT code, 4 runs (167 atoms): 23 to 35 s each on one H200.", "the whole cell's rough r²SCAN force constants, by finite differences, in our DFT code, 6 runs (167 atoms): 152 to 209 s each on one H200.", "the whole cell's rough r²SCAN force constants, by finite differences, in our DFT code, 2 runs (167 atoms): 169 to 172 s each on one H100.", "single points in r²SCAN, HSE06, DD-PBE0, HISS, with the search for lower states, in our DFT code, 4 runs (167 atoms): 40 to 50 s each on one H100."]}